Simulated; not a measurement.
{"property": "segregation of a dopant, solute or vacancy to a planar fault", "host": "Ru", "host_structure": "hcp", "fault": "coherent twin boundary on (1 0 -1 2)", "guest": "interstitial N", "series": ["Interstitials at the coherent twin boundary on (1 0 -1 2) in hcp Ru"], "definition": "A segregation energy is that of the cell with the guest at a site, less that with it at the reference, 6.3 Å from the fault's middle. A negative one means that the fault binds the guest. The crystal is mirrored across the boundary.", "method": "r²SCAN, with plane waves and PAW, in a fixed periodic cell of 264 sites, in which the faults lie 17 Å apart and the guest 10.3 Å from its images. The learned potential PET-MAD, which knows no charge, relaxed 32 starts, in the empty spheres near the fault and far from it. r²SCAN relaxed every atom from 6 starts, among them the potential's lowest forms, keeping each start's symmetry. The plane waves faded out smoothly about a cutoff of 510 eV, with Gaussian smearing of 0.2 eV, and energies are taken to zero width. It was relaxed on 3×3×1 k-points, and its energy is on 6×6×2. The DFT code's search for lower electronic states ran on each final structure, on the coarser mesh, and included magnetic ones. PBEsol and RPBE repeated the main sites as single points on r²SCAN's structures, at 480 and 480 eV. The structures were scaled by 0.996 for PBEsol and 1.011 for RPBE, which brings the pure host to that functional's own volume. There is no spin–orbit coupling, and no vibration or temperature. Neighbours are listed out to 3.22 Å, or to 1.22 times the nearest one's distance if that is more.", "known_errors": "These segregation energies haven't been checked against measurements. Wider or longer cells, or denser k-meshes, moved the energies of ten substitutional solutes in nonmagnetic elemental metals by 0.005 eV (5%) on average, and at most by 0.02. Larger cells weren't tried in compounds. A search with three times the starts and no symmetry changed one of 13 cases drawn at random, none of them an interstitial, by over 0.01 eV. That was Ni in TiN, by 0.06, which can leave its site in several directions. A metal's expansion is an estimate, corrected by the finer mesh's stress and a guessed stiffness, and can differ by 0.05 Å from its relaxed structure's.", "segregation_energy_on_the_lowest_site_found_in_the_fault's_own_layers_eV": {"r2SCAN": -1.095, "PBEsol": -1.081, "RPBE": -0.995}, "agreement": "The methods agree on the sign. They span 0.1, or 9% of their mean size.", "sites": [{"height_ang": 0.0, "segregation_energy_eV": {"r2SCAN": -0.629}, "r2SCAN": {"neighbours_ang": "2 Ru at 1.977, 2 Ru at 2.033, 2 Ru at 2.095", "bader_charge_e": -1.12, "segregation_on_the_coarser_mesh_eV": -0.6}}, {"height_ang": -1.04, "segregation_energy_eV": {"r2SCAN": -1.095, "PBEsol": -1.081, "RPBE": -0.995}, "r2SCAN": {"neighbours_ang": "2 Ru at 1.948, 1 Ru at 1.982, 1 Ru at 1.992, 2 Ru at 2.428, 2 Ru at 3.070, 1 Ru at 3.178", "bader_charge_e": -1.04, "segregation_on_the_coarser_mesh_eV": -1.067}}, {"height_ang": -1.22, "segregation_energy_eV": {"r2SCAN": -0.898}, "r2SCAN": {"neighbours_ang": "1 Ru at 1.883, 1 Ru at 1.914, 2 Ru at 1.920, 2 Ru at 2.969, 2 Ru at 3.099, 1 Ru at 3.130, 2 Ru at 3.142, 1 Ru at 3.223", "bader_charge_e": -0.99, "segregation_on_the_coarser_mesh_eV": -0.877}}, {"height_ang": -4.7, "segregation_energy_eV": {"r2SCAN": 0.003}, "r2SCAN": {"neighbours_ang": "3 Ru at 1.992, 2 Ru at 2.017, 1 Ru at 2.065", "bader_charge_e": -1.13, "segregation_on_the_coarser_mesh_eV": 0.02}}, {"height_ang": -6.13, "segregation_energy_eV": {"r2SCAN": 0.141}, "r2SCAN": {"neighbours_ang": "1 Ru at 1.844, 3 Ru at 1.878, 1 Ru at 2.853, 2 Ru at 3.094, 2 Ru at 3.110, 2 Ru at 3.124, 1 Ru at 3.193, 2 Ru at 3.206", "bader_charge_e": -0.99, "segregation_on_the_coarser_mesh_eV": 0.154}}, {"height_ang": -6.32, "role": "the reference", "stands_at_eV": 0.0, "r2SCAN": {"neighbours_ang": "4 Ru at 2.005, 2 Ru at 2.021", "bader_charge_e": -1.13}}], "relaxation_volume_at_the_reference_from_the_cell's_pressure_r2SCAN_ang3": 7.8, "clean_fault_r2SCAN": {"energy_mJ_per_m2": 981, "expansion_along_the_normal_ang": 0.09, "volume_for_each_site_ang3": 13.57}, "perfect_crystal_r2SCAN": {"space_group": "P6_3/mmc (194)", "unstrained_cell_to_which_the_indices_refer": {"a_ang": 2.704, "b_ang": 2.704, "c_ang": 4.263, "alpha": 90.0, "beta": 90.0, "gamma": 120.0}, "bulk_modulus_at_fixed_shape_and_sites_GPa": 338}, "structures_r2SCAN": {"about": "The atoms are those nearest the guest, in Å from it, with z along the fault's normal.", "cell_ang": [[8.113, -6.333, 0.0], [8.113, 6.333, 0.0], [0.0, 0.0, 34.85]], "at_a_height_of_-1.04_ang": ["N 0.000 0.000 0.000", "Ru -1.439 -0.045 1.313", "Ru 1.439 -0.045 1.313", "Ru 0.000 -1.956 -0.317", "Ru 0.000 1.724 -0.998", "Ru -1.376 -0.355 -1.969", "Ru 1.376 -0.355 -1.969", "Ru -1.368 2.548 1.031", "Ru 1.368 2.548 1.031", "Ru 0.000 -2.047 2.431", "Ru -2.715 1.660 -0.926", "Ru 2.715 1.660 -0.926", "Ru -2.722 -1.967 -0.280", "Ru 2.722 -1.967 -0.280", "Ru 0.000 1.679 3.003", "Ru 0.000 1.422 -3.547", "Ru -1.354 -2.932 -2.417", "Ru 1.354 -2.932 -2.417", "Ru -2.727 -2.009 2.386", "Ru 2.727 -2.009 2.386", "Ru -1.332 -3.798 1.026", "Ru 1.332 -3.798 1.026", "Ru 4.051 -0.072 1.044", "Ru -4.051 -0.072 1.044", "Ru 0.000 -1.180 -4.028", "Ru -1.354 -0.340 3.976", "Ru 1.354 -0.340 3.976", "Ru -2.696 1.663 3.011", "Ru 2.696 1.663 3.011", "Ru 0.000 4.379 -0.287"], "at_the_reference": ["N 0.000 0.000 0.000", "Ru -1.462 0.111 1.365", "Ru 1.462 0.111 1.365", "Ru 0.000 1.972 -0.367", "Ru 0.000 -1.985 0.295", "Ru -1.445 -0.130 -1.408", "Ru 1.445 -0.130 -1.408", "Ru 2.745 1.891 -0.304", "Ru -2.745 1.891 -0.304", "Ru 0.000 -1.638 2.930", "Ru 2.745 -1.916 0.234", "Ru -2.745 -1.916 0.234", "Ru 0.000 1.599 -2.988", "Ru -1.356 2.735 1.802", "Ru 1.356 2.735 1.802", "Ru 0.000 0.968 3.436", "Ru -1.358 -2.748 -1.876", "Ru 1.358 -2.748 -1.876", "Ru 0.000 -1.008 -3.471", "Ru -1.346 -3.611 1.792", "Ru 1.346 -3.611 1.792", "Ru 4.050 0.132 1.308", "Ru -4.050 0.132 1.308", "Ru 2.705 -1.616 2.870", "Ru -2.705 -1.616 2.870", "Ru -1.346 3.599 -1.865", "Ru 1.346 3.599 -1.865", "Ru 4.050 -0.149 -1.352", "Ru -4.050 -0.149 -1.352", "Ru 2.704 1.572 -2.932"]}, "run_times": ["r²SCAN relaxation of the perfect crystal, in the DFT code (2 atoms): 19 s on 8 vCPUs (AMD EPYC).", "a search of a boundary's structures on the learned potential PET-MAD (44 atoms): 78 s on 16 vCPUs (AMD EPYC).", "r²SCAN relaxation of a fault, with single points of it and of the perfect crystal, in the DFT code (44 atoms): 1,285 s on 16 vCPUs (AMD EPYC).", "a search of a guest's sites and forms on the learned potential PET-MAD (264 atoms): 227 s on 16 vCPUs (AMD EPYC).", "r²SCAN runs of the wide cell without a guest, in the DFT code, 2 runs (264 atoms): 813 to 919 s each on 16 vCPUs (AMD EPYC, Intel Xeon).", "r²SCAN relaxation and single point of a guest at one site, in the DFT code, 6 runs (265 atoms): 201 to 242 s each on one H200.", "PBEsol search for the perfect crystal's volume, in the DFT code (2 atoms): 7 s on 8 vCPUs (AMD EPYC).", "PBEsol single points on r²SCAN's structures, in the DFT code, 2 runs (265 atoms): 2,121 to 3,671 s each on 32 vCPUs (AMD EPYC).", "RPBE search for the perfect crystal's volume, in the DFT code (2 atoms): 9 s on 8 vCPUs (AMD EPYC).", "RPBE single points on r²SCAN's structures, in the DFT code, 2 runs (265 atoms): 104 to 118 s each on one H100."]}